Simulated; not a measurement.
{"series": "Thermal ALD from Ni(CH2CHCH2)2 and Al(N(CH3)2)3 and then H2", "what_changes": "the film or its face", "about": "These values are gathered from the members' own records, and the series may have further members that aren't given here. A pair of members is compared in the methods that have both. The methods disagree on it if two put it in opposite orders, each by more than any stated margin, and it's otherwise too close to tell if one is within that margin. Signs are counted likewise. A percentage is null where the mean size is within the margin. Agreement between methods doesn't show that they're right.", "quantities": [{"quantity": "the lowest temperature at which the precursor by itself goes on depositing its metal, or a carbide, nitride, oxide or phosphide of it, in K", "methods_and_checks": ["Our own mean-field simulations of thermal ALD on one face of the film, every 25 °C from 50 to 650 °C, with rate constants from plane-wave DFT: rev-vdW-DF2's structures and vibrations, and each functional's single points. Doses are 10 Pa of the precursor for 2 s and 100 Pa of each co-reactant for 10 s. optB88-vdW is close kin to rev-vdW-DF2, and RPBE has no dispersion, which can give a molecule a false barrier to landing. The model has only the film's own surface and buries free carbon only where a quantity says so, so it can miss the decomposition that ends a real window. It assumes that by-products never return, so that an uphill cycle can run, that a dose of Si or B limits itself, and that just one layer of a compound film can react in a cycle, and mixes freely. It also assumes that H and a co-reactant's own species don't crowd the precursor's, though in DFT's layers they do. Many windows rest on that, so a note gives rev-vdW-DF2's value with shared crowding where it differs. Each cycle has its own list of steps, whose choice can change a carbon-bearing precursor's growth hundreds of times, and decide whether there is any. A full layer can jam, since a step's products need their whole size in it, which can give a false lack of growth. Growth can be very sensitive to those sizes: making one residue 7% smaller cut one cycle's a hundredfold, and giving fragments that differ only in H their own sizes, in place of one, moved some onsets by over 200 K, in several functionals alike. Growth counts as the film's where it's near its composition, the precursor doesn't go on depositing with its residues, and no one foreign solid stays favoured, with over one atom a nm² of its foreign elements on the face, through all the doses (in unlimited growth, the precursor's) of the last cycle, or of most of the last ones where they swing. One usually is after some dose, so a real film may be impure. Growth doesn't count as self-limited where a longer dose of the precursor, or of a co-reactant with Al or Zn, was found to raise the deposit steeply, to several layers. All four functionals put every checked deposition from a halide, a carbonyl or RuO4 too far uphill, by about half of its enthalpy's mean size, so a lack of growth, or etching, may be false even where they agree. This model missed our pass mark against published processes (70% of each outcome right, and temperatures within 50 K, better than guessing their median and 75% in order). So did an earlier version, whose cases guided its changes. It ran at its own doses, on flat faces, and is fitted to no case, but wasn't built blind to any. Growth counted, self-limited or not, at any temperature that the paper tried, unless one foreign solid stayed favoured. The figures are rev-vdW-DF2's. Its new cases are too few for a pass. Of 6 processes that grew the metal, it grew it in 3, but all of those are just old cases with one more dose. In 6 that grew an oxide or a nitride, it grew no metal, but nothing else either. For 7 precursors, its temperatures of decomposition were a mean 219 K from the published ones (42% of the absolute temperature; +162 K with its sign), or 120 K (23%; +40 K) if their carbon can become graphite, against 85 K for guessing their median. Many of the published ones are only upper bounds, and one is disputed. On the old cases, which are no test of the changes, it grew the metal in 19 of the 24 that did (RPBE in 4, and rev-vdW-DF2 in 2 if every adsorbate crowds every other), and wrongly in 3 of the 11 that didn't. It was off by 78 K (16%; +58 K) in 18 lowest reported temperatures of growth, against 47 K for guessing, and by 267 K (50%; +255 K) in 8 of decomposition, or 126 K (24%; +37 K) with graphite, against 86 K. Temperatures outside 50 to 650 °C count as those ends, and without graphite 9 of the 15 precursors didn't decompose below 650 °C. Most of the processes that grew the metal burn the ligands of Ru, Rh or Ir, and none confirms the model's growth from a chloride, or of a silicide or an aluminide. The model also missed our pass mark on published processes for Co, Cu, Ni, Pt, W and four nitrides, with no silicide or aluminide among them. They were listed beforehand, but the model was then changed after runs on closely related cycles, and a few weren't calculated. In rev-vdW-DF2 it grew the metal in 13 of 15 that did (7 if every adsorbate crowds every other, and 4 in RPBE), though two of those were only a Cu precursor's own decomposition. The count stayed at 13 until more of nitrogen's steps were added, which made it 14, but that came after these results had been seen, so the gain is no test. It grew the metal in just 2 of 12 more that had been set aside as poorer tests. It grew a conducting nitride in 2 of 10 that did, and only from 450 °C. Of 28 that gave an oxide, another nitride or nothing, it wrongly grew the conductor in 11 (4 with that crowding), and nothing in 14. With O₂ or O₃ as the only co-reactant, all 12 processes of Co, Cu, Ni and W really gave oxides, but it gave the metal in 7. It was off by a mean 122 K (23% of the absolute temperature; +89 K with its sign) in 11 lowest reported temperatures of growth, most of all on the nitrides, against 79 K for guessing their median. In 11 temperatures of decomposition, many only bounds and none on Cu or Ni, it was off by 264 K (51%; +264 K), or 135 K (26%; +84 K) with graphite, against 66 K. Those figures count as 650 °C the 2 that didn't grow below that, and the 7 that didn't decompose (1 with graphite)."], "members": [{"member": "NiAl(100)", "note": "With shared crowding, 823 K. Any metal from the precursor by itself grows at this compound face's rates, though it would soon cover the face, so such growth may be false. The precursor's carbon has no sink in the model's main runs, so any that stays shuts the face, and limits the growth by assumption. A lack of deposition by the precursor alone, or a window's upper end, is therefore no sign that it's stable. In the other limit, if its carbon can also become graphite with no barrier, which may be too easy, the precursor alone first goes on depositing at 575 °C in rev-vdW-DF2. Only bare C atoms and chains become graphite, so any other fragments can jam the face, and delay that by over 100 K.", "rev-vdW-DF2": 848.0, "r²SCAN+rVV10": 923.0, "optB88-vdW": 848.0, "RPBE": 873.0}, {"member": "NiAl(110)", "note": "No temperature can be given in r²SCAN+rVV10 and RPBE. With shared crowding, 498 K. Any metal from the precursor by itself grows at this compound face's rates, though it would soon cover the face, so such growth may be false. The precursor's carbon has no sink in the model's main runs, so any that stays shuts the face, and limits the growth by assumption. A lack of deposition by the precursor alone, or a window's upper end, is therefore no sign that it's stable. In the other limit, if its carbon can also become graphite with no barrier, which may be too easy, the precursor alone first goes on depositing at 150 °C in rev-vdW-DF2. Only bare C atoms and chains become graphite, so any other fragments can jam the face, and delay that by over 100 K.", "rev-vdW-DF2": 548.0, "optB88-vdW": 548.0}, {"member": "Ni₂Al₃(10-11)", "note": "With shared crowding, 648 K. Any metal from the precursor by itself grows at this compound face's rates, though it would soon cover the face, so such growth may be false. As the precursor lands, a ligand already lets go of much of its hold on the metal, so its binding includes that, and its first barriers aren't those of the whole molecule. Whether a search finds such a form is partly chance, and can make similar precursors' binding differ by over 2 eV. The precursor's carbon has no sink in the model's main runs, so any that stays shuts the face, and limits the growth by assumption. A lack of deposition by the precursor alone, or a window's upper end, is therefore no sign that it's stable. In the other limit, if its carbon can also become graphite with no barrier, which may be too easy, the precursor alone first goes on depositing at 375 °C in rev-vdW-DF2. Only bare C atoms and chains become graphite, so any other fragments can jam the face, and delay that by over 100 K.", "rev-vdW-DF2": 773.0, "r²SCAN+rVV10": 823.0, "optB88-vdW": 798.0, "RPBE": 748.0}], "agreement": {"margin": 25.0, "all methods but RPBE": {"on_each_member's_sign": {"agree": 3, "disagree": 0}, "on_each_pair's_order": {"agree": 3, "disagree": 0}}, "all methods": {"on_each_member's_sign": {"agree": 3, "disagree": 0}, "on_each_pair's_order": {"agree": 3, "disagree": 0}}, "optB88-vdW against rev-vdW-DF2": {"on_each_member's_sign": {"agree": 3, "disagree": 0}, "on_each_pair's_order": {"agree": 3, "disagree": 0}, "mean_difference": 8.33, "mean_absolute_difference_as_percent_of_the_mean_size": 1.2, "mean_absolute_difference_in_changes_between_members_as_percent_of_their_mean_size": 8.3}, "r²SCAN+rVV10 against rev-vdW-DF2": {"on_each_member's_sign": {"agree": 2, "disagree": 0}, "on_each_pair's_order": {"agree": 1, "disagree": 0}, "mean_difference": 62.5, "mean_absolute_difference_as_percent_of_the_mean_size": 7.7, "mean_absolute_difference_in_changes_between_members_as_percent_of_their_mean_size": 33.3}, "RPBE against rev-vdW-DF2": {"on_each_member's_sign": {"agree": 2, "disagree": 0}, "on_each_pair's_order": {"agree": 1, "disagree": 0}, "mean_difference": 0.0, "mean_absolute_difference_as_percent_of_the_mean_size": 3.1, "mean_absolute_difference_in_changes_between_members_as_percent_of_their_mean_size": 66.7}}}, {"quantity": "the lowest temperature at which one dose of the precursor by itself leaves a C atom a nm² in broken ligands, in K", "methods_and_checks": ["Our own mean-field simulations of thermal ALD on one face of the film, every 25 °C from 50 to 650 °C, with rate constants from plane-wave DFT: rev-vdW-DF2's structures and vibrations, and each functional's single points. Doses are 10 Pa of the precursor for 2 s and 100 Pa of each co-reactant for 10 s. optB88-vdW is close kin to rev-vdW-DF2, and RPBE has no dispersion, which can give a molecule a false barrier to landing. The model has only the film's own surface and buries free carbon only where a quantity says so, so it can miss the decomposition that ends a real window. It assumes that by-products never return, so that an uphill cycle can run, that a dose of Si or B limits itself, and that just one layer of a compound film can react in a cycle, and mixes freely. It also assumes that H and a co-reactant's own species don't crowd the precursor's, though in DFT's layers they do. Many windows rest on that, so a note gives rev-vdW-DF2's value with shared crowding where it differs. Each cycle has its own list of steps, whose choice can change a carbon-bearing precursor's growth hundreds of times, and decide whether there is any. A full layer can jam, since a step's products need their whole size in it, which can give a false lack of growth. Growth can be very sensitive to those sizes: making one residue 7% smaller cut one cycle's a hundredfold, and giving fragments that differ only in H their own sizes, in place of one, moved some onsets by over 200 K, in several functionals alike. Growth counts as the film's where it's near its composition, the precursor doesn't go on depositing with its residues, and no one foreign solid stays favoured, with over one atom a nm² of its foreign elements on the face, through all the doses (in unlimited growth, the precursor's) of the last cycle, or of most of the last ones where they swing. One usually is after some dose, so a real film may be impure. Growth doesn't count as self-limited where a longer dose of the precursor, or of a co-reactant with Al or Zn, was found to raise the deposit steeply, to several layers. All four functionals put every checked deposition from a halide, a carbonyl or RuO4 too far uphill, by about half of its enthalpy's mean size, so a lack of growth, or etching, may be false even where they agree. This model missed our pass mark against published processes (70% of each outcome right, and temperatures within 50 K, better than guessing their median and 75% in order). So did an earlier version, whose cases guided its changes. It ran at its own doses, on flat faces, and is fitted to no case, but wasn't built blind to any. Growth counted, self-limited or not, at any temperature that the paper tried, unless one foreign solid stayed favoured. The figures are rev-vdW-DF2's. Its new cases are too few for a pass. Of 6 processes that grew the metal, it grew it in 3, but all of those are just old cases with one more dose. In 6 that grew an oxide or a nitride, it grew no metal, but nothing else either. For 7 precursors, its temperatures of decomposition were a mean 219 K from the published ones (42% of the absolute temperature; +162 K with its sign), or 120 K (23%; +40 K) if their carbon can become graphite, against 85 K for guessing their median. Many of the published ones are only upper bounds, and one is disputed. On the old cases, which are no test of the changes, it grew the metal in 19 of the 24 that did (RPBE in 4, and rev-vdW-DF2 in 2 if every adsorbate crowds every other), and wrongly in 3 of the 11 that didn't. It was off by 78 K (16%; +58 K) in 18 lowest reported temperatures of growth, against 47 K for guessing, and by 267 K (50%; +255 K) in 8 of decomposition, or 126 K (24%; +37 K) with graphite, against 86 K. Temperatures outside 50 to 650 °C count as those ends, and without graphite 9 of the 15 precursors didn't decompose below 650 °C. Most of the processes that grew the metal burn the ligands of Ru, Rh or Ir, and none confirms the model's growth from a chloride, or of a silicide or an aluminide. The model also missed our pass mark on published processes for Co, Cu, Ni, Pt, W and four nitrides, with no silicide or aluminide among them. They were listed beforehand, but the model was then changed after runs on closely related cycles, and a few weren't calculated. In rev-vdW-DF2 it grew the metal in 13 of 15 that did (7 if every adsorbate crowds every other, and 4 in RPBE), though two of those were only a Cu precursor's own decomposition. The count stayed at 13 until more of nitrogen's steps were added, which made it 14, but that came after these results had been seen, so the gain is no test. It grew the metal in just 2 of 12 more that had been set aside as poorer tests. It grew a conducting nitride in 2 of 10 that did, and only from 450 °C. Of 28 that gave an oxide, another nitride or nothing, it wrongly grew the conductor in 11 (4 with that crowding), and nothing in 14. With O₂ or O₃ as the only co-reactant, all 12 processes of Co, Cu, Ni and W really gave oxides, but it gave the metal in 7. It was off by a mean 122 K (23% of the absolute temperature; +89 K with its sign) in 11 lowest reported temperatures of growth, most of all on the nitrides, against 79 K for guessing their median. In 11 temperatures of decomposition, many only bounds and none on Cu or Ni, it was off by 264 K (51%; +264 K), or 135 K (26%; +84 K) with graphite, against 66 K. Those figures count as 650 °C the 2 that didn't grow below that, and the 7 that didn't decompose (1 with graphite)."], "members": [{"member": "NiAl(100)", "note": "Perhaps lower in rev-vdW-DF2, r²SCAN+rVV10, optB88-vdW and RPBE. With shared crowding, 373 K. Any metal from the precursor by itself grows at this compound face's rates, though it would soon cover the face, so such growth may be false. The precursor's carbon has no sink in the model's main runs, so any that stays shuts the face, and limits the growth by assumption. A lack of deposition by the precursor alone, or a window's upper end, is therefore no sign that it's stable. In the other limit, if its carbon can also become graphite with no barrier, which may be too easy, the precursor alone first goes on depositing at 575 °C in rev-vdW-DF2. Only bare C atoms and chains become graphite, so any other fragments can jam the face, and delay that by over 100 K.", "rev-vdW-DF2": 323.0, "r²SCAN+rVV10": 323.0, "optB88-vdW": 323.0, "RPBE": 323.0}, {"member": "NiAl(110)", "note": "None up to 923 K in RPBE. Perhaps lower in rev-vdW-DF2, r²SCAN+rVV10 and optB88-vdW. Any metal from the precursor by itself grows at this compound face's rates, though it would soon cover the face, so such growth may be false. The precursor's carbon has no sink in the model's main runs, so any that stays shuts the face, and limits the growth by assumption. A lack of deposition by the precursor alone, or a window's upper end, is therefore no sign that it's stable. In the other limit, if its carbon can also become graphite with no barrier, which may be too easy, the precursor alone first goes on depositing at 150 °C in rev-vdW-DF2. Only bare C atoms and chains become graphite, so any other fragments can jam the face, and delay that by over 100 K.", "rev-vdW-DF2": 323.0, "r²SCAN+rVV10": 323.0, "optB88-vdW": 323.0}, {"member": "Ni₂Al₃(10-11)", "note": "Perhaps lower in rev-vdW-DF2, r²SCAN+rVV10 and optB88-vdW. Any metal from the precursor by itself grows at this compound face's rates, though it would soon cover the face, so such growth may be false. As the precursor lands, a ligand already lets go of much of its hold on the metal, so its binding includes that, and its first barriers aren't those of the whole molecule. Whether a search finds such a form is partly chance, and can make similar precursors' binding differ by over 2 eV. The precursor's carbon has no sink in the model's main runs, so any that stays shuts the face, and limits the growth by assumption. A lack of deposition by the precursor alone, or a window's upper end, is therefore no sign that it's stable. In the other limit, if its carbon can also become graphite with no barrier, which may be too easy, the precursor alone first goes on depositing at 375 °C in rev-vdW-DF2. Only bare C atoms and chains become graphite, so any other fragments can jam the face, and delay that by over 100 K.", "rev-vdW-DF2": 323.0, "r²SCAN+rVV10": 323.0, "optB88-vdW": 323.0, "RPBE": 373.0}], "agreement": {"margin": 25.0, "all methods but RPBE": {"on_each_member's_sign": {"agree": 3, "disagree": 0}, "on_each_pair's_order": {"agree": 0, "disagree": 0, "too_close_to_tell": 3}}, "all methods": {"on_each_member's_sign": {"agree": 3, "disagree": 0}, "on_each_pair's_order": {"agree": 0, "disagree": 0, "too_close_to_tell": 3}}, "r²SCAN+rVV10 against rev-vdW-DF2": {"on_each_member's_sign": {"agree": 3, "disagree": 0}, "on_each_pair's_order": {"agree": 0, "disagree": 0, "too_close_to_tell": 3}, "mean_difference": 0.0, "mean_absolute_difference_as_percent_of_the_mean_size": 0.0, "mean_absolute_difference_in_changes_between_members_as_percent_of_their_mean_size": null}, "optB88-vdW against rev-vdW-DF2": {"on_each_member's_sign": {"agree": 3, "disagree": 0}, "on_each_pair's_order": {"agree": 0, "disagree": 0, "too_close_to_tell": 3}, "mean_difference": 0.0, "mean_absolute_difference_as_percent_of_the_mean_size": 0.0, "mean_absolute_difference_in_changes_between_members_as_percent_of_their_mean_size": null}, "RPBE against rev-vdW-DF2": {"on_each_member's_sign": {"agree": 2, "disagree": 0}, "on_each_pair's_order": {"agree": 0, "disagree": 0, "too_close_to_tell": 1}, "mean_difference": 25.0, "mean_absolute_difference_as_percent_of_the_mean_size": 7.7, "mean_absolute_difference_in_changes_between_members_as_percent_of_their_mean_size": null}}}, {"quantity": "the lowest temperature at which the precursor by itself goes on depositing if its carbon can also become graphite with no barrier, in K", "methods_and_checks": ["Our own mean-field simulations of thermal ALD on one face of the film, every 25 °C from 50 to 650 °C, with rate constants from plane-wave DFT: rev-vdW-DF2's structures and vibrations, and each functional's single points. Doses are 10 Pa of the precursor for 2 s and 100 Pa of each co-reactant for 10 s. optB88-vdW is close kin to rev-vdW-DF2, and RPBE has no dispersion, which can give a molecule a false barrier to landing. The model has only the film's own surface and buries free carbon only where a quantity says so, so it can miss the decomposition that ends a real window. It assumes that by-products never return, so that an uphill cycle can run, that a dose of Si or B limits itself, and that just one layer of a compound film can react in a cycle, and mixes freely. It also assumes that H and a co-reactant's own species don't crowd the precursor's, though in DFT's layers they do. Many windows rest on that, so a note gives rev-vdW-DF2's value with shared crowding where it differs. Each cycle has its own list of steps, whose choice can change a carbon-bearing precursor's growth hundreds of times, and decide whether there is any. A full layer can jam, since a step's products need their whole size in it, which can give a false lack of growth. Growth can be very sensitive to those sizes: making one residue 7% smaller cut one cycle's a hundredfold, and giving fragments that differ only in H their own sizes, in place of one, moved some onsets by over 200 K, in several functionals alike. Growth counts as the film's where it's near its composition, the precursor doesn't go on depositing with its residues, and no one foreign solid stays favoured, with over one atom a nm² of its foreign elements on the face, through all the doses (in unlimited growth, the precursor's) of the last cycle, or of most of the last ones where they swing. One usually is after some dose, so a real film may be impure. Growth doesn't count as self-limited where a longer dose of the precursor, or of a co-reactant with Al or Zn, was found to raise the deposit steeply, to several layers. All four functionals put every checked deposition from a halide, a carbonyl or RuO4 too far uphill, by about half of its enthalpy's mean size, so a lack of growth, or etching, may be false even where they agree. This model missed our pass mark against published processes (70% of each outcome right, and temperatures within 50 K, better than guessing their median and 75% in order). So did an earlier version, whose cases guided its changes. It ran at its own doses, on flat faces, and is fitted to no case, but wasn't built blind to any. Growth counted, self-limited or not, at any temperature that the paper tried, unless one foreign solid stayed favoured. The figures are rev-vdW-DF2's. Its new cases are too few for a pass. Of 6 processes that grew the metal, it grew it in 3, but all of those are just old cases with one more dose. In 6 that grew an oxide or a nitride, it grew no metal, but nothing else either. For 7 precursors, its temperatures of decomposition were a mean 219 K from the published ones (42% of the absolute temperature; +162 K with its sign), or 120 K (23%; +40 K) if their carbon can become graphite, against 85 K for guessing their median. Many of the published ones are only upper bounds, and one is disputed. On the old cases, which are no test of the changes, it grew the metal in 19 of the 24 that did (RPBE in 4, and rev-vdW-DF2 in 2 if every adsorbate crowds every other), and wrongly in 3 of the 11 that didn't. It was off by 78 K (16%; +58 K) in 18 lowest reported temperatures of growth, against 47 K for guessing, and by 267 K (50%; +255 K) in 8 of decomposition, or 126 K (24%; +37 K) with graphite, against 86 K. Temperatures outside 50 to 650 °C count as those ends, and without graphite 9 of the 15 precursors didn't decompose below 650 °C. Most of the processes that grew the metal burn the ligands of Ru, Rh or Ir, and none confirms the model's growth from a chloride, or of a silicide or an aluminide. The model also missed our pass mark on published processes for Co, Cu, Ni, Pt, W and four nitrides, with no silicide or aluminide among them. They were listed beforehand, but the model was then changed after runs on closely related cycles, and a few weren't calculated. In rev-vdW-DF2 it grew the metal in 13 of 15 that did (7 if every adsorbate crowds every other, and 4 in RPBE), though two of those were only a Cu precursor's own decomposition. The count stayed at 13 until more of nitrogen's steps were added, which made it 14, but that came after these results had been seen, so the gain is no test. It grew the metal in just 2 of 12 more that had been set aside as poorer tests. It grew a conducting nitride in 2 of 10 that did, and only from 450 °C. Of 28 that gave an oxide, another nitride or nothing, it wrongly grew the conductor in 11 (4 with that crowding), and nothing in 14. With O₂ or O₃ as the only co-reactant, all 12 processes of Co, Cu, Ni and W really gave oxides, but it gave the metal in 7. It was off by a mean 122 K (23% of the absolute temperature; +89 K with its sign) in 11 lowest reported temperatures of growth, most of all on the nitrides, against 79 K for guessing their median. In 11 temperatures of decomposition, many only bounds and none on Cu or Ni, it was off by 264 K (51%; +264 K), or 135 K (26%; +84 K) with graphite, against 66 K. Those figures count as 650 °C the 2 that didn't grow below that, and the 7 that didn't decompose (1 with graphite)."], "members": [{"member": "NiAl(100)", "note": "With shared crowding, 823 K. Any metal from the precursor by itself grows at this compound face's rates, though it would soon cover the face, so such growth may be false. The precursor's carbon has no sink in the model's main runs, so any that stays shuts the face, and limits the growth by assumption. A lack of deposition by the precursor alone, or a window's upper end, is therefore no sign that it's stable. In the other limit, if its carbon can also become graphite with no barrier, which may be too easy, the precursor alone first goes on depositing at 575 °C in rev-vdW-DF2. Only bare C atoms and chains become graphite, so any other fragments can jam the face, and delay that by over 100 K.", "rev-vdW-DF2": 848.0, "r²SCAN+rVV10": 923.0, "optB88-vdW": 848.0, "RPBE": 873.0}, {"member": "NiAl(110)", "note": "No temperature can be given in RPBE. With shared crowding, 448 K. Any metal from the precursor by itself grows at this compound face's rates, though it would soon cover the face, so such growth may be false. The precursor's carbon has no sink in the model's main runs, so any that stays shuts the face, and limits the growth by assumption. A lack of deposition by the precursor alone, or a window's upper end, is therefore no sign that it's stable. In the other limit, if its carbon can also become graphite with no barrier, which may be too easy, the precursor alone first goes on depositing at 150 °C in rev-vdW-DF2. Only bare C atoms and chains become graphite, so any other fragments can jam the face, and delay that by over 100 K.", "rev-vdW-DF2": 423.0, "r²SCAN+rVV10": 423.0, "optB88-vdW": 448.0}, {"member": "Ni₂Al₃(10-11)", "note": "Any metal from the precursor by itself grows at this compound face's rates, though it would soon cover the face, so such growth may be false. As the precursor lands, a ligand already lets go of much of its hold on the metal, so its binding includes that, and its first barriers aren't those of the whole molecule. Whether a search finds such a form is partly chance, and can make similar precursors' binding differ by over 2 eV. The precursor's carbon has no sink in the model's main runs, so any that stays shuts the face, and limits the growth by assumption. A lack of deposition by the precursor alone, or a window's upper end, is therefore no sign that it's stable. In the other limit, if its carbon can also become graphite with no barrier, which may be too easy, the precursor alone first goes on depositing at 375 °C in rev-vdW-DF2. Only bare C atoms and chains become graphite, so any other fragments can jam the face, and delay that by over 100 K.", "rev-vdW-DF2": 648.0, "r²SCAN+rVV10": 698.0, "optB88-vdW": 673.0, "RPBE": 673.0}], "agreement": {"margin": 25.0, "all methods but RPBE": {"on_each_member's_sign": {"agree": 3, "disagree": 0}, "on_each_pair's_order": {"agree": 3, "disagree": 0}}, "all methods": {"on_each_member's_sign": {"agree": 3, "disagree": 0}, "on_each_pair's_order": {"agree": 3, "disagree": 0}}, "r²SCAN+rVV10 against rev-vdW-DF2": {"on_each_member's_sign": {"agree": 3, "disagree": 0}, "on_each_pair's_order": {"agree": 3, "disagree": 0}, "mean_difference": 41.7, "mean_absolute_difference_as_percent_of_the_mean_size": 6.5, "mean_absolute_difference_in_changes_between_members_as_percent_of_their_mean_size": 17.6}, "optB88-vdW against rev-vdW-DF2": {"on_each_member's_sign": {"agree": 3, "disagree": 0}, "on_each_pair's_order": {"agree": 3, "disagree": 0}, "mean_difference": 16.7, "mean_absolute_difference_as_percent_of_the_mean_size": 2.6, "mean_absolute_difference_in_changes_between_members_as_percent_of_their_mean_size": 5.9}, "RPBE against rev-vdW-DF2": {"on_each_member's_sign": {"agree": 2, "disagree": 0}, "on_each_pair's_order": {"agree": 1, "disagree": 0}, "mean_difference": 25.0, "mean_absolute_difference_as_percent_of_the_mean_size": 3.3, "mean_absolute_difference_in_changes_between_members_as_percent_of_their_mean_size": 0.0}}}, {"quantity": "the width of the film's window of self-limited growth up to 400 °C, in K (25 for each temperature in it)", "methods_and_checks": ["Our own mean-field simulations of thermal ALD on one face of the film, every 25 °C from 50 to 650 °C, with rate constants from plane-wave DFT: rev-vdW-DF2's structures and vibrations, and each functional's single points. Doses are 10 Pa of the precursor for 2 s and 100 Pa of each co-reactant for 10 s. optB88-vdW is close kin to rev-vdW-DF2, and RPBE has no dispersion, which can give a molecule a false barrier to landing. The model has only the film's own surface and buries free carbon only where a quantity says so, so it can miss the decomposition that ends a real window. It assumes that by-products never return, so that an uphill cycle can run, that a dose of Si or B limits itself, and that just one layer of a compound film can react in a cycle, and mixes freely. It also assumes that H and a co-reactant's own species don't crowd the precursor's, though in DFT's layers they do. Many windows rest on that, so a note gives rev-vdW-DF2's value with shared crowding where it differs. Each cycle has its own list of steps, whose choice can change a carbon-bearing precursor's growth hundreds of times, and decide whether there is any. A full layer can jam, since a step's products need their whole size in it, which can give a false lack of growth. Growth can be very sensitive to those sizes: making one residue 7% smaller cut one cycle's a hundredfold, and giving fragments that differ only in H their own sizes, in place of one, moved some onsets by over 200 K, in several functionals alike. Growth counts as the film's where it's near its composition, the precursor doesn't go on depositing with its residues, and no one foreign solid stays favoured, with over one atom a nm² of its foreign elements on the face, through all the doses (in unlimited growth, the precursor's) of the last cycle, or of most of the last ones where they swing. One usually is after some dose, so a real film may be impure. Growth doesn't count as self-limited where a longer dose of the precursor, or of a co-reactant with Al or Zn, was found to raise the deposit steeply, to several layers. All four functionals put every checked deposition from a halide, a carbonyl or RuO4 too far uphill, by about half of its enthalpy's mean size, so a lack of growth, or etching, may be false even where they agree. This model missed our pass mark against published processes (70% of each outcome right, and temperatures within 50 K, better than guessing their median and 75% in order). So did an earlier version, whose cases guided its changes. It ran at its own doses, on flat faces, and is fitted to no case, but wasn't built blind to any. Growth counted, self-limited or not, at any temperature that the paper tried, unless one foreign solid stayed favoured. The figures are rev-vdW-DF2's. Its new cases are too few for a pass. Of 6 processes that grew the metal, it grew it in 3, but all of those are just old cases with one more dose. In 6 that grew an oxide or a nitride, it grew no metal, but nothing else either. For 7 precursors, its temperatures of decomposition were a mean 219 K from the published ones (42% of the absolute temperature; +162 K with its sign), or 120 K (23%; +40 K) if their carbon can become graphite, against 85 K for guessing their median. Many of the published ones are only upper bounds, and one is disputed. On the old cases, which are no test of the changes, it grew the metal in 19 of the 24 that did (RPBE in 4, and rev-vdW-DF2 in 2 if every adsorbate crowds every other), and wrongly in 3 of the 11 that didn't. It was off by 78 K (16%; +58 K) in 18 lowest reported temperatures of growth, against 47 K for guessing, and by 267 K (50%; +255 K) in 8 of decomposition, or 126 K (24%; +37 K) with graphite, against 86 K. Temperatures outside 50 to 650 °C count as those ends, and without graphite 9 of the 15 precursors didn't decompose below 650 °C. Most of the processes that grew the metal burn the ligands of Ru, Rh or Ir, and none confirms the model's growth from a chloride, or of a silicide or an aluminide. The model also missed our pass mark on published processes for Co, Cu, Ni, Pt, W and four nitrides, with no silicide or aluminide among them. They were listed beforehand, but the model was then changed after runs on closely related cycles, and a few weren't calculated. In rev-vdW-DF2 it grew the metal in 13 of 15 that did (7 if every adsorbate crowds every other, and 4 in RPBE), though two of those were only a Cu precursor's own decomposition. The count stayed at 13 until more of nitrogen's steps were added, which made it 14, but that came after these results had been seen, so the gain is no test. It grew the metal in just 2 of 12 more that had been set aside as poorer tests. It grew a conducting nitride in 2 of 10 that did, and only from 450 °C. Of 28 that gave an oxide, another nitride or nothing, it wrongly grew the conductor in 11 (4 with that crowding), and nothing in 14. With O₂ or O₃ as the only co-reactant, all 12 processes of Co, Cu, Ni and W really gave oxides, but it gave the metal in 7. It was off by a mean 122 K (23% of the absolute temperature; +89 K with its sign) in 11 lowest reported temperatures of growth, most of all on the nitrides, against 79 K for guessing their median. In 11 temperatures of decomposition, many only bounds and none on Cu or Ni, it was off by 264 K (51%; +264 K), or 135 K (26%; +84 K) with graphite, against 66 K. Those figures count as 650 °C the 2 that didn't grow below that, and the 7 that didn't decompose (1 with graphite)."], "members": [{"member": "NiAl(100)", "note": "Any metal from the precursor by itself grows at this compound face's rates, though it would soon cover the face, so such growth may be false. The precursor's carbon has no sink in the model's main runs, so any that stays shuts the face, and limits the growth by assumption. A lack of deposition by the precursor alone, or a window's upper end, is therefore no sign that it's stable. In the other limit, if its carbon can also become graphite with no barrier, which may be too easy, the precursor alone first goes on depositing at 575 °C in rev-vdW-DF2. Only bare C atoms and chains become graphite, so any other fragments can jam the face, and delay that by over 100 K.", "rev-vdW-DF2": 0.0, "r²SCAN+rVV10": 0.0, "optB88-vdW": 0.0, "RPBE": 0.0}, {"member": "NiAl(110)", "note": "Any metal from the precursor by itself grows at this compound face's rates, though it would soon cover the face, so such growth may be false. The precursor's carbon has no sink in the model's main runs, so any that stays shuts the face, and limits the growth by assumption. A lack of deposition by the precursor alone, or a window's upper end, is therefore no sign that it's stable. In the other limit, if its carbon can also become graphite with no barrier, which may be too easy, the precursor alone first goes on depositing at 150 °C in rev-vdW-DF2. Only bare C atoms and chains become graphite, so any other fragments can jam the face, and delay that by over 100 K. At 375 to 400 °C in rev-vdW-DF2; 375 to 400 °C in optB88-vdW the cycles don't settle, but swing, and their mean is given. Such swings need the model's uniform layer, and may not be real. In rev-vdW-DF2 at 250 to 275 and 325 to 400 °C a dose converts or removes nearly all of the main solid in the one layer within reach, so with a deeper reach it might go on.", "rev-vdW-DF2": 0.0, "r²SCAN+rVV10": 125.0, "optB88-vdW": 0.0, "RPBE": 0.0}, {"member": "Ni₂Al₃(10-11)", "note": "Any metal from the precursor by itself grows at this compound face's rates, though it would soon cover the face, so such growth may be false. As the precursor lands, a ligand already lets go of much of its hold on the metal, so its binding includes that, and its first barriers aren't those of the whole molecule. Whether a search finds such a form is partly chance, and can make similar precursors' binding differ by over 2 eV. The precursor's carbon has no sink in the model's main runs, so any that stays shuts the face, and limits the growth by assumption. A lack of deposition by the precursor alone, or a window's upper end, is therefore no sign that it's stable. In the other limit, if its carbon can also become graphite with no barrier, which may be too easy, the precursor alone first goes on depositing at 375 °C in rev-vdW-DF2. Only bare C atoms and chains become graphite, so any other fragments can jam the face, and delay that by over 100 K. At 350 °C in r²SCAN+rVV10, where no growth is given, Ni starts to deposit within 200 more cycles, though perhaps not as the pure film. A functional was run so long at one temperature at most, so growth may start late at others too. At 150 to 175 °C in RPBE the cycles don't settle, but swing, and their mean is given. Such swings need the model's uniform layer, and may not be real. In rev-vdW-DF2 at 400 °C a dose converts or removes nearly all of the main solid in the one layer within reach, so with a deeper reach it might go on.", "rev-vdW-DF2": 0.0, "r²SCAN+rVV10": 0.0, "optB88-vdW": 0.0, "RPBE": 0.0}], "agreement": {"margin": 25.0, "all methods but RPBE": {"on_each_member's_sign": {"agree": 0, "disagree": 0, "too_close_to_tell": 3}, "on_each_pair's_order": {"agree": 0, "disagree": 0, "too_close_to_tell": 3}}, "all methods": {"on_each_member's_sign": {"agree": 0, "disagree": 0, "too_close_to_tell": 3}, "on_each_pair's_order": {"agree": 0, "disagree": 0, "too_close_to_tell": 3}}, "r²SCAN+rVV10 against rev-vdW-DF2": {"on_each_member's_sign": {"agree": 0, "disagree": 0, "too_close_to_tell": 3}, "on_each_pair's_order": {"agree": 0, "disagree": 0, "too_close_to_tell": 3}, "mean_difference": 41.7, "mean_absolute_difference_as_percent_of_the_mean_size": null, "mean_absolute_difference_in_changes_between_members_as_percent_of_their_mean_size": null}, "optB88-vdW against rev-vdW-DF2": {"on_each_member's_sign": {"agree": 0, "disagree": 0, "too_close_to_tell": 3}, "on_each_pair's_order": {"agree": 0, "disagree": 0, "too_close_to_tell": 3}, "mean_difference": 0.0, "mean_absolute_difference_as_percent_of_the_mean_size": null, "mean_absolute_difference_in_changes_between_members_as_percent_of_their_mean_size": null}, "RPBE against rev-vdW-DF2": {"on_each_member's_sign": {"agree": 0, "disagree": 0, "too_close_to_tell": 3}, "on_each_pair's_order": {"agree": 0, "disagree": 0, "too_close_to_tell": 3}, "mean_difference": 0.0, "mean_absolute_difference_as_percent_of_the_mean_size": null, "mean_absolute_difference_in_changes_between_members_as_percent_of_their_mean_size": null}}}]}